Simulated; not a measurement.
{"series": "Adsorption of the methylaluminium chlorides on hydroxylated α-Al₂O₃(0001), with 15.3 bridging OH per nm²", "what_changes": "the number of Cl", "about": "These values are gathered from the members' own records, and the series may have further members that aren't given here. A pair of members is compared in the methods that have both. The methods disagree on it if two put it in opposite orders, each by more than any stated margin, and it's otherwise too close to tell if one is within that margin. Signs are counted likewise. A percentage is null where the mean size is within the margin. Agreement between methods doesn't show that they're right.", "quantities": [{"quantity": "adsorption energy, in eV", "methods_and_checks": ["Plane-wave PAW DFT, with one adsorbate in a periodic slab's cell. A learned potential proposed the poses, r²SCAN+rVV10 relaxed the best, and the other functionals took its lowest structure, which they relaxed again on metals and left as it was elsewhere, so another form may be lower in them. Each value is for the lowest structure found in which the adsorbate stays whole, counted from the clean slab and the free adsorbate, and is negative for binding. A member that reacted in every start, or in effect in its lowest structure, is missing. Reactions weren't searched for and no barrier was calculated, so a member with no remark on a lower product may be only metastable too. Members can also differ in their cell, as each one's coverage shows, and unlike surfaces in their slab's thickness and in how fully they're ended."], "members": [{"member": "AlMe3", "note": "0.7 per nm²; Al bonded to the surface's O at 1.93 Å; counted from the monomer, though its vapour can be largely dimers; its class is unchecked against measurements", "r²SCAN+rVV10": -1.71, "rev-vdW-DF2": -1.49, "RPBE-D3": -1.49, "HSE06-D3": -1.78, "ωB97M-V": -1.71}, {"member": "AlMe2Cl", "note": "0.7 per nm²; Al bonded to the surface's O at 1.90 Å, hydrogen-bonded; counted from the monomer, though its vapour can be largely dimers; its class is unchecked against measurements", "r²SCAN+rVV10": -2.02, "rev-vdW-DF2": -1.8, "RPBE-D3": -1.77, "HSE06-D3": -2.12, "ωB97M-V": -2.01}, {"member": "AlMeCl2", "note": "0.7 per nm²; Al bonded to the surface's O at 1.85 Å, hydrogen-bonded; counted from the monomer, though its vapour can be largely dimers; its class is unchecked against measurements", "r²SCAN+rVV10": -2.27, "rev-vdW-DF2": -2.05, "RPBE-D3": -2.05, "HSE06-D3": -2.4, "ωB97M-V": -2.27}, {"member": "AlCl3", "note": "0.7 per nm²; Al bonded to the surface's O at 2.01 Å, hydrogen-bonded; counted from the monomer, though its vapour can be largely dimers; its class is unchecked against measurements", "r²SCAN+rVV10": -2.99, "rev-vdW-DF2": -2.7, "RPBE-D3": -2.48, "HSE06-D3": -3.2, "ωB97M-V": -2.98}], "agreement": {"margin": 0.05, "all methods": {"on_each_member's_sign": {"agree": 4, "disagree": 0}, "on_each_pair's_order": {"agree": 6, "disagree": 0}}, "rev-vdW-DF2 against r²SCAN+rVV10": {"on_each_member's_sign": {"agree": 4, "disagree": 0}, "on_each_pair's_order": {"agree": 6, "disagree": 0}, "mean_difference": 0.238, "mean_absolute_difference_as_percent_of_the_mean_size": 10.6, "mean_absolute_difference_in_changes_between_members_as_percent_of_their_mean_size": 5.1}, "RPBE-D3 against r²SCAN+rVV10": {"on_each_member's_sign": {"agree": 4, "disagree": 0}, "on_each_pair's_order": {"agree": 6, "disagree": 0}, "mean_difference": 0.3, "mean_absolute_difference_as_percent_of_the_mean_size": 13.3, "mean_absolute_difference_in_changes_between_members_as_percent_of_their_mean_size": 22.0}, "HSE06-D3 against r²SCAN+rVV10": {"on_each_member's_sign": {"agree": 4, "disagree": 0}, "on_each_pair's_order": {"agree": 6, "disagree": 0}, "mean_difference": -0.128, "mean_absolute_difference_as_percent_of_the_mean_size": 5.7, "mean_absolute_difference_in_changes_between_members_as_percent_of_their_mean_size": 11.0}, "ωB97M-V against r²SCAN+rVV10": {"on_each_member's_sign": {"agree": 4, "disagree": 0}, "on_each_pair's_order": {"agree": 6, "disagree": 0}, "mean_difference": 0.005, "mean_absolute_difference_as_percent_of_the_mean_size": 0.2, "mean_absolute_difference_in_changes_between_members_as_percent_of_their_mean_size": 1.0}}}]}